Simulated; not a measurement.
{"formula": "FrNa2F3", "space_group": "I4/mmm", "property": "effective masses", "method": {"name": "r²SCAN without spin–orbit coupling or phonons, as the bare bands' conductivity masses, averaged over each edge's carriers at 300 K", "program": "The DFT code and BoltzTraP2 26.3.1", "known_error": "In our tests against HSE06 with spin–orbit coupling, r²SCAN's mean masses were 8% off for the electrons of 12 semiconductors and 13% off for the holes of nine, which were mostly too light."}, "notes": ["A carrier's mass is the harmonic mean over directions.", "The distance to the next band is the least at one k-point, among the states within 0.1 eV of the edge.", "Spin–orbit coupling on its heavy atoms can change the masses markedly.", "Values are capped at 50 mₑ. A heavier mass is only rough, and the interpolation's noise can make it far too light.", "Coordinates of k are in the reciprocal axes of the conventional cell.", "The remaining notes are on the crystal's structure and ground state.", "Nearly all the compounds of Fr from which the hull is built are copies of like elements' compounds, so a missing competing phase is likelier than usual.", "The gap of a halide in r²SCAN is typically 25 to 35% too narrow, by our tests.", "With spin–orbit coupling a gap in r²SCAN is usually too narrow, so it needn't be nearer the real one than the gap without."], "values": {"electron_mass_mₑ": 0.43, "electron_masses_by_direction_mₑ": {"in the ab plane": 0.45, "along c": 0.4}, "electron_density_of_states_mass_mₑ": 0.43, "effective_density_of_conduction_states_at_300_K_per_cm3": 7e+18, "conduction_bottom_at": "Γ", "distance_to_the_next_conduction_band_eV": 1.86, "hole_mass_mₑ": 2.0, "hole_masses_by_direction_mₑ": {"in the ab plane": 1.4, "along c": "over 50"}, "hole_density_of_states_mass_mₑ": 10, "effective_density_of_valence_states_at_300_K_per_cm3": 7.9e+20, "valence_top_at": "zone-boundary point k = (0.5, 0.5, 0)", "distance_to_the_next_valence_band_eV": 0.0}, "structure": {"cell": {"a": 4.334, "c": 11.349}, "sites": [["Fr", "2a", 0, 0, 0], ["Na", "4e", 0, 0, 0.3058], ["F", "2b", 0, 0, 0.5], ["F", "4d", 0, 0.5, 0.25]], "relaxed_in": "r²SCAN", "starting_structure": "a guess, made by putting other elements into another crystal's structure, with its cell estimated from like compounds, by learned potentials and a fit to DFT's volumes"}, "ground_state": {"method": "r²SCAN", "program": "dft", "energy_above_hull_meV_per_atom": 31, "magnetic_order": "none"}, "notes_on_the_results": {"notes": ["Holes, whose edge lies at the zone-boundary point k = (0.5, 0.5, 0): 1.35 mₑ in the ab plane and 430 along c, with a harmonic mean of 2.02. Their density-of-states mass, with all bands and valleys, is 9.96 mₑ. Two bands meet at the edge, to within 5 meV."]}, "run_times": {"this_property": ["r²SCAN single point with band energies, 6 runs (6 atoms, 100 k-points): from 9 s (bands at 60 k-points) to 24 s (bands at 285 k-points) on 4 vCPUs (Intel Xeon), summing to 99 s.", "BoltzTraP2, band interpolation and Boltzmann transport (6 atoms, 6 bands, 739 irreducible k-points): 30 s on 4 vCPUs (AMD EPYC).", "Together these used 8.6 vCPU-minutes."]}}